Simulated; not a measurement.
{"formula": "FrGdSe2", "space_group": "R-3m", "property": "orbital make-up of the electronic states", "method": {"name": "r²SCAN+rVV10, with Löwdin's projections of the states", "program": "our DFT code", "known_error": "In our tests on 61 crystals, our DFT code and VASP agreed within 0.05 eV on a centre and 1 point on a share nine times in ten, but another choice of orbitals often changes a share by 10 to 60% of itself, and typically moves a centre by 0.1 eV, or by 0.3 for an early metal's d and 0.7 for a metal's p."}, "notes": ["Our DFT code projects the states on free atoms' orbitals, made orthogonal by Löwdin's method, and our own script averages over energy, so counts and shares are approximate.", "A shell's centre is the mean energy of the middle 80% of its filled states, over all its element's atoms, and its marks are the means around their 10% and 90% points. Its count includes its share of the bonds, so a formally empty shell has one too.", "r²SCAN puts Gd's filled 4f states about 3 eV too high, and its empty ones too low.", "Energies are from the valence-band top, and states are counted down to −12 eV, or −17 for Gd 5d and Se 4p. A shell may have gaps between its marks, so its centre is a mean and needn't be a level. Weight in a distant band can pull a mark far out, and the centre too.", "The shares of the highest filled and the lowest empty state are means over any states that are degenerate with them. Those within 0.3 eV can differ, since a flatter band nearby can outweigh that state.", "The rest of the states lies in shells that aren't named, such as most elements' outer s, or in no orbital, as between the atoms. Most metals' empty p shells aren't projected on, so their neighbours' counts and shares take in part of that weight.", "The d shell of Gd is wide enough to take in part of the neighbours' states, so its weight in the filled states can be too high.", "These states are calculated without spin–orbit coupling, which would split Gd 4f and Se 4p.", "The remaining notes are on the crystal's structure and ground state.", "Nearly all the compounds of Fr from which the hull is built are copies of like elements' compounds, so a missing competing phase is likelier than usual.", "The gap in r²SCAN+rVV10 is typically 20 to 30% too narrow, by our tests.", "With spin–orbit coupling a gap in r²SCAN+rVV10 is usually too narrow, so it needn't be nearer the real one than the gap without.", "r²SCAN+rVV10 can choose the wrong magnetic order, or give one to a crystal that really has none."], "values": {"filled_shells": {"Gd 5d": {"electrons_per_atom": 1.8, "centre_eV": null, "lower_mark_eV": null, "upper_mark_eV": -1.0}, "Gd 4f": {"electrons_per_atom": 7.1, "centre_eV": -4.28, "lower_mark_eV": -4.3, "upper_mark_eV": -4.3}, "Se 4p": {"electrons_per_atom": 4.9, "centre_eV": -1.36, "lower_mark_eV": -2.5, "upper_mark_eV": -0.4}}, "shares_within_0.3_eV_of_the_valence_band_top_percent": {"Se 4p": 91, "Gd 4f": 3, "Gd 5d": 2, "the rest": 4}, "shares_within_0.3_eV_of_the_conduction_band_bottom_percent": {"Gd 5d": 59, "Gd 4f": 7, "Se 4p": 5, "the rest": 29}, "shares_of_the_highest_filled_state_percent": {"Se 4p": 94, "Gd 4f": 5, "the rest": 2}, "shares_of_the_lowest_empty_state_percent": {"Gd 5d": 63, "Se 4p": 4, "the rest": 33}}, "structure": {"cell": {"a": 4.267, "c": 25.436}, "sites": [["Fr", "3a", 0, 0, 0], ["Gd", "3b", 0, 0, 0.5], ["Se", "6c", 0, 0, 0.228]], "relaxed_in": "r²SCAN+rVV10", "starting_structure": "a guess, made by putting other elements into another crystal's structure, with its cell estimated from like compounds, by learned potentials and a fit to DFT's volumes"}, "ground_state": {"method": "r²SCAN+rVV10", "program": "our DFT code", "energy_above_hull_meV_per_atom": 0, "magnetic_order": "antiferromagnetic"}, "notes_on_the_results": {"notes": ["Part of Gd 5d lies far down, among the s bands, which pull its lower mark down to −10.9 eV, and can pull its centre too, which comes out at −2.53 eV, so neither is given as a value."]}, "run_times": {"this_property": ["Our DFT code, r²SCAN+rVV10 single point with density of states (8 atoms, 144 k-points, 1,568-point k-mesh for the density of states, spin-polarised): 1.8 min on 16 vCPUs (Intel Xeon)."]}}